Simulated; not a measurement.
{"material": "Fm-3m KI(100) on P-42₁m BaTe₃(001)", "family": "junctions of semiconductors and insulators", "design": {"substrate": "BaTe3", "film": "KI", "fit": 1}, "method": "One abrupt interface between two stoichiometric slabs in vacuum, at 0 K, with the film strained to the substrate. Indices are on the axes of each space group's standard setting. Each crystal was relaxed beforehand in r²SCAN+rVV10 in VASP. The learned potential PET-MAD ranked its faces and endings, and with D3 chose the arrangement, and but for magnetic metals and some other magnets set the film's thinning and inner displacements and each slab's far face, which DFT holds as they are. r²SCAN+rVV10 in our DFT code (PAW, 480 eV, dipole correction) relaxed up to 6 Å on each side of the interface, and the same atoms of each slab alone, for up to three pairs of endings. The values are those of the pair with the highest work of separation less the cost of its two cuts, which is the potential's less what the bare slabs gain in DFT. Band edges are those of the unstrained bulk crystals in HSE06, plus any spin–orbit shift from r²SCAN in VASP, lined up by the atoms' potentials in each slab's middle, and followed to the interface along any field there.", "check_against_measurements": {"summary": "The valence offsets were compared with published measurements on 103 pairs, whatever face was measured, and the conduction offsets on 40, many of them derived from measured gaps. They were 0.91 and 0.93 eV off (root mean square). Half of the valence offsets were within 0.38 eV, but 19 missed by over 1 eV, and the worst by 3.9 eV. Sorted afterwards, those with a face that is said to be made neutral by a partly filled plane, or with a warning of a field, did no better than predicting no change, and those with a gap of over 6 eV were about 1.2 eV off. The work and the dipole are unchecked. About a fifth of the library was added after this comparison: most of its magnets, ordered alloys and semimetals, every crystal of over 24 atoms, and those with Pr, Nd or a noble gas.", "properties": {"valence offset": {"bar": "missed, with a mean error in a change of 0.92 eV, against a bar of 0.35 and 1.76 for predicting no change", "least_change_taken_as_resolved": "0.95 eV"}, "conduction offset": {"bar": "missed, with a mean error in a change of 0.70 eV, against a bar of 0.35 and 1.42 for predicting no change", "least_change_taken_as_resolved": "0.95 eV"}}}, "known_limit": "Our DFT code often warns that a k-mesh, which is shifted off Γ, lacks the crystal's symmetry. For 107 bulk crystals with that warning, the HSE06 gaps were within 0.1 eV of VASP's. Its effect on the slabs is untested.", "warnings": ["Nothing tests how far the two crystals would react in time, or whether this interface could be grown. Other faces, endings or oxygen contents can give very different values."], "caution": "Some of these results are doubtful; see the notes after them.", "substrate": {"formula": "BaTe3", "space_group": "P-42_1m", "lattice_lengths_A": [7.971, 7.971, 4.426], "face": "(001)", "cells_in_the_ending": 1, "outer_planes_before_relaxing": "Te₂, Te at 1.7 Å, Ba₂ at 2.2 Å, Te at 2.7 Å (the cut goes through a plane of Te₄, and leaves it partly filled, with Te₂)", "on_the_relaxed_bare_face": "each element's outermost atom lies at a depth of 0.0 Å for Te and 2.0 Å for Ba", "hse06_gap_eV": 1.38, "r2scan_rvv10_gap_without_spin_orbit_coupling_eV": 1.07, "spin_orbit_coupling_included": true, "bare_ionisation_energy_eV": 6.11, "bare_electron_affinity_eV": 4.73}, "film": {"formula": "KI", "space_group": "Fm-3m", "lattice_lengths_A": [7.013, 7.013, 7.013], "face": "(100)", "cells_in_the_ending": 1, "outer_planes_before_relaxing": "KI, KI at 3.5 Å", "on_the_relaxed_bare_face": "each element's outermost atom lies at a depth of 0.0 Å for I and 0.1 Å for K", "note": "The lattice lengths are the unstrained crystal's, and the bare levels the strained film's.", "hse06_gap_eV": 4.71, "r2scan_rvv10_gap_without_spin_orbit_coupling_eV": 4.57, "spin_orbit_coupling_included": true, "bare_ionisation_energy_eV": 5.96, "bare_electron_affinity_eV": 1.25}, "fit": "5 cells of KI(100) on 2 of BaTe₃(001), with [031] along [110], in 127.1 Å² and 140 atoms; the film is strained by +1.7% and +1.7% in the plane and −0.1% along its normal", "values": {"valence_offset_eV": -0.19, "conduction_offset_eV": 3.14, "work_of_separation_J_per_m2": 0.17, "shortest_distance_across_A": 3.51, "interface_dipole_eV": -0.35, "alignment": "straddling (type I), with the lower conduction edge in BaTe₃ and the higher valence edge in BaTe₃"}, "standard_errors": {}, "definitions": {"valence_offset_eV": "The film's valence edge less the substrate's.", "conduction_offset_eV": "The film's conduction edge less the substrate's.", "work_of_separation_J_per_m2": "The energy to part the interface into two relaxed slabs, with the film still strained.", "shortest_distance_across_A": "The shortest distance between an atom of the substrate and one of the film.", "interface_dipole_eV": "How far joining raises the film's levels against the substrate's, from where a common vacuum level puts them."}, "search": ["the learned potential PET-MAD, with D3's dispersion, relaxed 32 placings, and has a work of separation of 0.20 J/m² for this one", "BaTe₃ ends, before relaxing and in one cell of its face, in Te₂, Te at 1.7 Å, Ba₂ at 2.2 Å, Te at 2.7 Å (the cut goes through a plane of Te₄, and leaves it partly filled, with Te₂)", "KI ends, before relaxing and in one cell of its face, in KI, KI at 3.5 Å"], "other_endings": [], "bonding": "shortest distance across 3.51 Å (I–Te, the film's atom first); contacts within 1.17 times their covalent radii and 0.7 Å of both atoms' shortest: K–Te 3.1 per nm² at 3.55–3.77 Å", "structure": {"cell_A": [[7.971, 7.971, 0.0], [-7.971, 7.971, 0.0], [0.0, 0.0, 56.0]], "symbols": "Te Te Te Ba Ba Te Te Te Te Te Te Ba Ba Te Te Te Te Te Te Ba Ba Te Te Te Te Te Te Ba Ba Te Te Te Te Te Te Ba Ba Te Te Te Te Te Te Ba Ba Te Te Te Te Te Te Ba Ba Te Te Te Te Te Te Ba Ba Te Te Te Te Te Te Ba Ba Te Te Te Te Te Te Ba Ba Te Te Te K I K I K I K I K I K I K I K I K I K I K I K I K I K I K I K I K I K I K I K I K I K I K I K I K I K I K I K I K I K I", "substrate_atoms": 80, "positions_from_the_learned_potential_A": [[1.58, 5.58, 6.71], [-1.6, 10.37, 6.71], [-0.01, 3.99, 8.36], [-0.0, 0.02, 8.79], [3.98, 4.0, 8.79], [-3.98, 7.98, 9.56], [-5.66, 9.65, 11.06], [5.65, 6.31, 11.05], [1.64, 5.63, 11.1], [-1.65, 10.32, 11.1], [-0.0, 3.99, 12.72], [0.0, 0.0, 13.26], [3.99, 3.99, 13.26], [-3.99, 7.97, 13.8], [-5.59, 9.57, 15.46], [5.59, 6.37, 15.46], [1.6, 5.59, 15.49], [-1.6, 10.36, 15.49], [-0.0, 3.99, 17.15], [0.0, 0.0, 17.69], [3.99, 3.99, 17.69], [-3.99, 7.97, 18.22], [-5.59, 9.57, 19.88], [5.59, 6.37, 19.88], [1.6, 5.59, 19.91], [-1.6, 10.36, 19.91], [-0.0, 3.99, 21.57], [0.0, 0.0, 22.11], [3.99, 3.99, 22.11], [-3.99, 7.97, 22.65], [-5.58, 9.66, 24.29], [5.66, 6.39, 24.3], [1.67, 5.66, 24.36], [-1.67, 10.3, 24.35], [0.04, 3.97, 25.89], [-7.71, 8.03, 26.62], [4.08, 4.16, 26.57], [-3.95, 8.02, 26.93], [-5.32, 9.68, 28.74], [5.74, 6.56, 28.73], [1.58, 13.55, 6.71], [-1.6, 2.4, 6.71], [-0.01, 11.96, 8.36], [-0.0, 7.99, 8.79], [-4.0, 4.0, 8.79], [3.99, 7.98, 9.56], [2.31, 9.65, 11.06], [-2.32, 6.31, 11.05], [1.64, 13.6, 11.1], [-1.65, 2.35, 11.1], [-0.0, 11.96, 12.72], [-0.0, 7.97, 13.26], [3.99, 11.96, 13.26], [3.99, 7.97, 13.8], [2.38, 9.57, 15.46], [-2.38, 6.37, 15.46], [1.6, 13.56, 15.49], [-1.6, 2.38, 15.49], [-0.0, 11.96, 17.15], [-0.0, 7.97, 17.69], [3.99, 11.96, 17.69], [3.99, 7.97, 18.22], [2.38, 9.57, 19.88], [-2.38, 6.37, 19.88], [1.6, 13.56, 19.91], [-1.6, 2.38, 19.91], [-0.0, 11.96, 21.57], [-0.0, 7.97, 22.11], [3.99, 11.96, 22.11], [3.99, 7.97, 22.65], [2.29, 9.56, 24.26], [-2.38, 6.26, 24.23], [1.67, 13.63, 24.36], [-1.64, 2.29, 24.42], [0.0, 11.96, 25.85], [-0.3, 7.84, 26.58], [3.86, 11.71, 26.58], [3.93, 7.92, 27.08], [2.09, 9.43, 28.56], [-2.71, 6.19, 28.64], [1.58, 2.53, 49.26], [-0.02, 5.72, 49.29], [-0.01, 5.72, 45.79], [1.57, 2.53, 45.78], [1.57, 2.53, 42.28], [-0.02, 5.72, 42.28], [-0.02, 5.72, 38.78], [1.57, 2.53, 38.78], [1.56, 2.55, 35.27], [-0.06, 5.75, 35.33], [-0.16, 5.87, 31.8], [1.34, 2.73, 31.88], [-1.61, 8.91, 49.26], [-3.21, 12.09, 49.29], [-3.2, 12.1, 45.79], [-1.62, 8.9, 45.78], [-1.62, 8.9, 42.28], [-3.21, 12.09, 42.28], [-3.21, 12.09, 38.78], [-1.62, 8.9, 38.78], [-1.62, 8.94, 35.24], [-3.21, 12.11, 35.28], [-3.3, 12.15, 31.67], [-1.58, 9.1, 31.77], [-0.02, 13.69, 49.26], [6.36, 8.9, 49.29], [6.37, 8.91, 45.79], [-0.02, 13.69, 45.78], [-0.02, 13.69, 42.28], [6.36, 8.9, 42.28], [6.36, 8.9, 38.78], [-0.02, 13.69, 38.78], [-0.01, 13.69, 35.19], [6.36, 8.88, 35.3], [6.27, 8.76, 31.75], [0.11, 13.65, 31.67], [-3.21, 4.12, 49.26], [-4.8, 7.31, 49.29], [-4.79, 7.32, 45.79], [-3.21, 4.12, 45.78], [-3.21, 4.12, 42.28], [-4.8, 7.31, 42.28], [-4.8, 7.31, 38.78], [-3.21, 4.12, 38.78], [-3.2, 4.11, 35.26], [-4.8, 7.33, 35.22], [-4.71, 7.37, 31.56], [-3.15, 4.01, 31.85], [3.17, 7.31, 49.26], [1.58, 10.5, 49.29], [1.59, 10.51, 45.79], [3.16, 7.31, 45.78], [3.17, 7.31, 42.28], [1.57, 10.5, 42.28], [1.57, 10.5, 38.78], [3.17, 7.31, 38.78], [3.15, 7.3, 35.36], [1.58, 10.51, 35.36], [1.67, 10.46, 31.88], [3.07, 7.23, 32.03]], "relaxed_positions_A": [[1.58, 5.58, 6.71], [-1.6, 10.37, 6.71], [-0.01, 3.99, 8.36], [-0.0, 0.02, 8.79], [3.98, 4.0, 8.79], [-3.98, 7.98, 9.56], [-5.66, 9.65, 11.06], [5.65, 6.31, 11.05], [1.64, 5.63, 11.1], [-1.65, 10.32, 11.1], [0.0, 3.99, 12.72], [0.0, 0.0, 13.26], [3.99, 3.99, 13.26], [-3.99, 7.97, 13.8], [-5.59, 9.57, 15.46], [5.59, 6.37, 15.46], [1.6, 5.59, 15.49], [-1.6, 10.36, 15.49], [0.0, 3.99, 17.15], [0.0, 0.0, 17.69], [3.99, 3.99, 17.69], [-3.99, 7.97, 18.22], [-5.59, 9.57, 19.88], [5.59, 6.37, 19.88], [1.6, 5.59, 19.91], [-1.6, 10.36, 19.91], [0.0, 3.99, 21.57], [0.0, 0.0, 22.11], [3.99, 3.99, 22.11], [-3.99, 7.97, 22.65], [-5.56, 9.64, 24.27], [5.64, 6.4, 24.3], [1.66, 5.62, 24.42], [-1.64, 10.32, 24.41], [0.02, 3.98, 25.95], [-7.72, 8.07, 26.69], [4.11, 4.16, 26.66], [-3.95, 8.01, 26.93], [-5.31, 9.64, 28.76], [5.74, 6.6, 28.75], [1.58, 13.55, 6.71], [-1.6, 2.4, 6.71], [-0.01, 11.96, 8.36], [-0.0, 7.99, 8.79], [-4.0, 4.0, 8.79], [3.99, 7.98, 9.56], [2.31, 9.65, 11.06], [-2.32, 6.31, 11.05], [1.64, 13.6, 11.1], [-1.65, 2.35, 11.1], [0.0, 11.96, 12.72], [0.0, 7.97, 13.26], [3.99, 11.96, 13.26], [3.99, 7.97, 13.8], [2.38, 9.57, 15.46], [-2.38, 6.37, 15.46], [1.6, 13.56, 15.49], [-1.6, 2.38, 15.49], [0.0, 11.96, 17.15], [0.0, 7.97, 17.69], [3.99, 11.96, 17.69], [3.99, 7.97, 18.22], [2.38, 9.57, 19.88], [-2.38, 6.37, 19.88], [1.6, 13.56, 19.91], [-1.6, 2.38, 19.91], [0.0, 11.96, 21.57], [0.0, 7.97, 22.11], [3.99, 11.96, 22.11], [3.99, 7.97, 22.65], [2.31, 9.55, 24.25], [-2.4, 6.28, 24.23], [1.64, 13.62, 24.4], [-1.64, 2.33, 24.46], [0.0, 11.98, 25.91], [-0.28, 7.8, 26.65], [3.83, 11.74, 26.63], [3.95, 7.94, 27.08], [2.1, 9.42, 28.56], [-2.72, 6.19, 28.66], [1.57, 2.54, 49.24], [-0.02, 5.73, 49.28], [-0.01, 5.73, 45.78], [1.56, 2.54, 45.77], [1.57, 2.54, 42.27], [-0.03, 5.73, 42.27], [-0.03, 5.73, 38.77], [1.57, 2.54, 38.77], [1.56, 2.56, 35.28], [-0.06, 5.75, 35.31], [-0.16, 5.89, 31.86], [1.33, 2.73, 31.83], [-1.62, 8.92, 49.24], [-3.21, 12.1, 49.28], [-3.2, 12.11, 45.78], [-1.62, 8.91, 45.77], [-1.62, 8.91, 42.27], [-3.21, 12.1, 42.27], [-3.21, 12.1, 38.77], [-1.62, 8.91, 38.77], [-1.62, 8.94, 35.25], [-3.2, 12.1, 35.26], [-3.28, 12.14, 31.76], [-1.57, 9.1, 31.72], [-0.02, 13.7, 49.24], [6.35, 8.91, 49.28], [6.36, 8.92, 45.78], [-0.03, 13.7, 45.77], [-0.03, 13.7, 42.27], [6.35, 8.91, 42.27], [6.35, 8.91, 38.77], [-0.03, 13.7, 38.77], [-0.01, 13.69, 35.2], [6.36, 8.88, 35.28], [6.26, 8.76, 31.79], [0.11, 13.64, 31.57], [-3.21, 4.13, 49.24], [-4.81, 7.32, 49.28], [-4.8, 7.33, 45.78], [-3.22, 4.13, 45.77], [-3.21, 4.13, 42.27], [-4.81, 7.32, 42.27], [-4.81, 7.32, 38.77], [-3.21, 4.13, 38.77], [-3.2, 4.12, 35.27], [-4.8, 7.33, 35.19], [-4.71, 7.38, 31.63], [-3.15, 4.0, 31.78], [3.17, 7.32, 49.24], [1.57, 10.51, 49.28], [1.58, 10.52, 45.78], [3.16, 7.32, 45.77], [3.16, 7.32, 42.27], [1.57, 10.51, 42.27], [1.57, 10.51, 38.77], [3.16, 7.32, 38.77], [3.15, 7.3, 35.35], [1.57, 10.52, 35.34], [1.66, 10.46, 31.92], [3.06, 7.22, 31.97]], "largest_force_eV_per_A": 0.017}, "notes_on_the_results": {"warnings": ["BaTe₃'s bare levels, and so the dipole, are those of its partly filled plane, and may be far from a real surface's. So may the line-up, where the crystals hardly bond."]}, "run_times": ["structure search with the learned potential PET-MAD and D3 (140 atoms): 165 s on 16 vCPUs (AMD EPYC).", "r²SCAN+rVV10 potentials and edges of a bulk crystal in our DFT code, 2 runs (2 to 8 atoms): 4 to 6 s each on 16 vCPUs (AMD EPYC).", "HSE06 band edges of a bulk crystal in our DFT code, 2 runs (2 to 8 atoms): 7 to 32 s each on 16 vCPUs (AMD EPYC, Intel Xeon).", "r²SCAN+rVV10 relaxation of a slab in our DFT code, 3 runs (60 to 140 atoms): 50 to 958 s each on 16 vCPUs (AMD EPYC, Intel Xeon).", "r²SCAN+rVV10 single point of a slab in our DFT code, 3 runs (60 to 140 atoms): 35 to 255 s each on 16 vCPUs (Intel Xeon)."]}